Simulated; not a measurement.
{"formula": "VPd5Au2", "space_group": "I4/mmm", "property": "orbital make-up of the electronic states", "method": {"name": "r²SCAN, with Löwdin's projections of the states", "program": "our DFT code", "known_error": "In our tests on 61 crystals, our DFT code and VASP agreed within 0.05 eV on a centre and 1 point on a share nine times in ten, but another choice of orbitals often changes a share by 10 to 60% of itself, and typically moves a centre by 0.1 eV, or by 0.3 for an early metal's d and 0.7 for a metal's p."}, "notes": ["Our DFT code projects the states on free atoms' orbitals, made orthogonal by Löwdin's method, and our own script averages over energy, so counts and shares are approximate.", "A shell's centre is the mean energy of the middle 80% of its filled states, over all its element's atoms, and its marks are the means around their 10% and 90% points. Its count includes its share of the bonds, so a formally empty shell has one too.", "Energies are from the Fermi level, and states are counted down to −12 eV, or −17 for V 3d. A shell may have gaps between its marks, so its centre is a mean and needn't be a level. Weight in a distant band can pull a mark far out, and the centre too.", "Densities of states are of both spins, and are converged to about 5%, except beside narrow peaks and in dips. Those at the Fermi level are averaged over about 0.1 eV, so beside a steep edge they take in its tail.", "The rest of the states lies in shells that aren't named, such as most elements' outer s, or in no orbital, as between the atoms. Most metals' empty p shells aren't projected on, so their neighbours' counts and shares take in part of that weight.", "These states are calculated without spin–orbit coupling, which would split Au 5d.", "The remaining notes are on the crystal's structure and ground state.", "r²SCAN can give a metal moments that are too large, or that the real one lacks, and can choose the wrong order."], "values": {"filled_shells": {"V 3d": {"electrons_per_atom": 3.6, "centre_eV": -2.13, "lower_mark_eV": -4.5, "upper_mark_eV": -0.2}, "Pd 4d": {"electrons_per_atom": 9.3, "centre_eV": -2.77, "lower_mark_eV": -4.9, "upper_mark_eV": -0.8}, "Au 5d": {"electrons_per_atom": 9.7, "centre_eV": -4.16, "lower_mark_eV": -5.9, "upper_mark_eV": -1.7}}, "states_at_the_fermi_level_per_eV_per_atom": 0.54, "mean_states_per_eV_per_atom_in_ranges_from_the_fermi_level": {"−1.5 to 0 eV": 1.18, "−0.3 to 0 eV": 0.88, "0 to 0.3 eV": 0.54, "0 to 1.5 eV": 0.61}, "shares_at_the_fermi_level_percent": {"Pd 4d": 44, "V 3d": 33, "Au 5d": 6, "the rest": 18}, "states_at_the_fermi_level_per_eV_per_atom_of_its_element": {"V 3d": 1.43, "Pd 4d": 0.38, "Au 5d": 0.12}}, "structure": {"cell": {"a": 3.97, "c": 15.606}, "sites": [["V", "2a", 0, 0, 0], ["Pd", "2b", 0, 0, 0.5], ["Pd", "8g", 0, 0.5, 0.1173], ["Au", "4e", 0, 0, 0.2513]], "relaxed_in": "r²SCAN", "starting_structure": "a guess, made by putting other elements into another crystal's structure, and relaxing or resizing it with learned potentials"}, "ground_state": {"method": "r²SCAN", "program": "our DFT code", "energy_above_hull_meV_per_atom": 0, "magnetic_order": "antiferromagnetic"}, "notes_on_the_results": {"notes": ["Within 1.5 eV of the Fermi level the density of states, per eV and atom and averaged over about 0.1 eV, is highest (1.87) at −1.45 eV. Within 1.5 eV of the Fermi level it is lowest (0.48) at +0.10 eV."]}, "run_times": {"this_property": ["Our DFT code, r²SCAN single point with density of states (16 atoms, 7×7×7 k-mesh, 2,028-point k-mesh for the density of states, spin-polarised): 3.4 min on 16 vCPUs (AMD EPYC)."]}}